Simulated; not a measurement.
{"series": "Wet etching of Si(OH)₃–SiH₃ by HF", "what_changes": "the number of explicit waters", "about": "These values are gathered from the members' own records, and the series may have further members that aren't given here. A pair of members is compared in the methods that have both. The methods disagree on it if two put it in opposite orders, each by more than any stated margin, and it's otherwise too close to tell if one is within that margin. Signs are counted likewise. A percentage is null where the mean size is within the margin. Agreement between methods doesn't show that they're right.", "quantities": [{"quantity": "the free-energy barrier at 25 °C, in kJ/mol, as the largest rise from the separate reactants, their complex or an intermediate", "methods_and_checks": ["Each cluster is a free molecule, whose name gives the bond that breaks after a dash, or as atoms 1 and 2 of its SMILES, and one step's rate isn't a film's etch rate. The functionals' values are def2-TZVPD single points by PySCF 2.15.1, in SMD water unless another continuum is named, on B3LYP-D4's structures, which a learned potential proposed, and with B3LYP-D4's vibrations. Any CCSD(T) is Psi4 1.11's DLPNO, with MP2's correction to the basis limit and ωB97M-V's solvation. The separate reactants are the cluster alone, and the etchant with its waters, each at 1 mol/L but for water, which is pure. Every method's barrier is along the path whose top is the lowest found by ωB97M-V, though it may start from a minimum beside that path, and every method's highest free energy is on that same path, which needn't be the lowest by the other methods. These calculations missed their check against measurements. ωB97M-V's barriers are 13 kJ/mol (17%) off on average for molecules in water, and order 49 of 53 clearly different pairs rightly, but its differences are about as far off as the measured ones are large. Against films' etch rates it's 27 kJ/mol (30%) off for Si, Ge and their compounds, and 44 (54%) too low for metals' oxides. It orders only 24 of 35 clear pairs of films rightly, and wrongly makes nitride faster than silica in dilute HF, and Ge slower than Si in H₂O₂."], "members": [{"member": "no further water molecules", "note": "Direct.", "ωB97M-V": 163.3, "PBE0-D3(BJ)": 159.6, "r²SCAN-D4": 140.4, "LC-ωPBE-D3(BJ)": 166.1, "CCSD(T)": 177.5, "ωB97M-V in C-PCM": 164.5}, {"member": "1 further water molecule", "note": "Associative.", "ωB97M-V": 95.3, "PBE0-D3(BJ)": 99.6, "r²SCAN-D4": 92.1, "LC-ωPBE-D3(BJ)": 116.0, "CCSD(T)": 106.2, "ωB97M-V in C-PCM": 110.2}, {"member": "2 further water molecules", "note": "Associative.", "ωB97M-V": 83.1, "PBE0-D3(BJ)": 85.4, "r²SCAN-D4": 77.2, "LC-ωPBE-D3(BJ)": 105.2, "CCSD(T)": 95.5, "ωB97M-V in C-PCM": 96.6}, {"member": "3 further water molecules", "note": "Associative.", "ωB97M-V": 71.5, "PBE0-D3(BJ)": 73.0, "r²SCAN-D4": 67.6, "LC-ωPBE-D3(BJ)": 91.0, "CCSD(T)": 82.6, "ωB97M-V in C-PCM": 79.7}, {"member": "4 further water molecules", "note": "Associative.", "ωB97M-V": 66.0, "PBE0-D3(BJ)": 67.4, "r²SCAN-D4": 63.6, "LC-ωPBE-D3(BJ)": 86.3, "CCSD(T)": 76.7, "ωB97M-V in C-PCM": 73.4}, {"member": "6 further water molecules", "note": "Associative.", "ωB97M-V": 71.1, "PBE0-D3(BJ)": 74.5, "r²SCAN-D4": 68.4, "LC-ωPBE-D3(BJ)": 93.1, "ωB97M-V in C-PCM": 78.1}], "agreement": {"margin": 4.0, "all methods": {"on_each_member's_sign": {"agree": 6, "disagree": 0}, "on_each_pair's_order": {"agree": 13, "disagree": 0, "too_close_to_tell": 2}}, "PBE0-D3(BJ) against ωB97M-V": {"on_each_member's_sign": {"agree": 6, "disagree": 0}, "on_each_pair's_order": {"agree": 14, "disagree": 0, "too_close_to_tell": 1}, "mean_difference": 1.53, "mean_absolute_difference_as_percent_of_the_mean_size": 3.0, "mean_absolute_difference_in_changes_between_members_as_percent_of_their_mean_size": 8.2}, "r²SCAN-D4 against ωB97M-V": {"on_each_member's_sign": {"agree": 6, "disagree": 0}, "on_each_pair's_order": {"agree": 13, "disagree": 0, "too_close_to_tell": 2}, "mean_difference": -6.83, "mean_absolute_difference_as_percent_of_the_mean_size": 7.5, "mean_absolute_difference_in_changes_between_members_as_percent_of_their_mean_size": 19.8}, "LC-ωPBE-D3(BJ) against ωB97M-V": {"on_each_member's_sign": {"agree": 6, "disagree": 0}, "on_each_pair's_order": {"agree": 14, "disagree": 0, "too_close_to_tell": 1}, "mean_difference": 17.9, "mean_absolute_difference_as_percent_of_the_mean_size": 19.5, "mean_absolute_difference_in_changes_between_members_as_percent_of_their_mean_size": 18.3}, "ωB97M-V in C-PCM against ωB97M-V": {"on_each_member's_sign": {"agree": 6, "disagree": 0}, "on_each_pair's_order": {"agree": 14, "disagree": 0, "too_close_to_tell": 1}, "mean_difference": 8.7, "mean_absolute_difference_as_percent_of_the_mean_size": 9.5, "mean_absolute_difference_in_changes_between_members_as_percent_of_their_mean_size": 15.6}, "CCSD(T) against ωB97M-V": {"on_each_member's_sign": {"agree": 5, "disagree": 0}, "on_each_pair's_order": {"agree": 10, "disagree": 0}, "mean_difference": 11.9, "mean_absolute_difference_as_percent_of_the_mean_size": 12.4, "mean_absolute_difference_in_changes_between_members_as_percent_of_their_mean_size": 3.9}}}, {"quantity": "the path's highest free energy above the separate reactants at 25 °C, in kJ/mol", "methods_and_checks": ["Each cluster is a free molecule, whose name gives the bond that breaks after a dash, or as atoms 1 and 2 of its SMILES, and one step's rate isn't a film's etch rate. The functionals' values are def2-TZVPD single points by PySCF 2.15.1, in SMD water unless another continuum is named, on B3LYP-D4's structures, which a learned potential proposed, and with B3LYP-D4's vibrations. Any CCSD(T) is Psi4 1.11's DLPNO, with MP2's correction to the basis limit and ωB97M-V's solvation. The separate reactants are the cluster alone, and the etchant with its waters, each at 1 mol/L but for water, which is pure. Every method's barrier is along the path whose top is the lowest found by ωB97M-V, though it may start from a minimum beside that path, and every method's highest free energy is on that same path, which needn't be the lowest by the other methods. These calculations missed their check against measurements. ωB97M-V's barriers are 13 kJ/mol (17%) off on average for molecules in water, and order 49 of 53 clearly different pairs rightly, but its differences are about as far off as the measured ones are large. Against films' etch rates it's 27 kJ/mol (30%) off for Si, Ge and their compounds, and 44 (54%) too low for metals' oxides. It orders only 24 of 35 clear pairs of films rightly, and wrongly makes nitride faster than silica in dilute HF, and Ge slower than Si in H₂O₂."], "members": [{"member": "no further water molecules", "ωB97M-V": 163.3, "PBE0-D3(BJ)": 159.6, "r²SCAN-D4": 140.4, "LC-ωPBE-D3(BJ)": 166.1, "CCSD(T)": 177.5, "ωB97M-V in C-PCM": 164.5}, {"member": "1 further water molecule", "ωB97M-V": 95.3, "PBE0-D3(BJ)": 99.6, "r²SCAN-D4": 92.1, "LC-ωPBE-D3(BJ)": 116.0, "CCSD(T)": 106.2, "ωB97M-V in C-PCM": 110.2}, {"member": "2 further water molecules", "ωB97M-V": 83.1, "PBE0-D3(BJ)": 85.4, "r²SCAN-D4": 77.2, "LC-ωPBE-D3(BJ)": 105.2, "CCSD(T)": 95.5, "ωB97M-V in C-PCM": 96.6}, {"member": "3 further water molecules", "ωB97M-V": 71.5, "PBE0-D3(BJ)": 73.0, "r²SCAN-D4": 67.6, "LC-ωPBE-D3(BJ)": 91.0, "CCSD(T)": 82.6, "ωB97M-V in C-PCM": 79.7}, {"member": "4 further water molecules", "ωB97M-V": 66.0, "PBE0-D3(BJ)": 67.4, "r²SCAN-D4": 63.6, "LC-ωPBE-D3(BJ)": 86.3, "CCSD(T)": 76.7, "ωB97M-V in C-PCM": 73.4}, {"member": "6 further water molecules", "ωB97M-V": 71.1, "PBE0-D3(BJ)": 74.5, "r²SCAN-D4": 68.4, "LC-ωPBE-D3(BJ)": 93.1, "ωB97M-V in C-PCM": 78.1}], "agreement": {"margin": 4.0, "all methods": {"on_each_member's_sign": {"agree": 6, "disagree": 0}, "on_each_pair's_order": {"agree": 13, "disagree": 0, "too_close_to_tell": 2}}, "PBE0-D3(BJ) against ωB97M-V": {"on_each_member's_sign": {"agree": 6, "disagree": 0}, "on_each_pair's_order": {"agree": 14, "disagree": 0, "too_close_to_tell": 1}, "mean_difference": 1.53, "mean_absolute_difference_as_percent_of_the_mean_size": 3.0, "mean_absolute_difference_in_changes_between_members_as_percent_of_their_mean_size": 8.2}, "r²SCAN-D4 against ωB97M-V": {"on_each_member's_sign": {"agree": 6, "disagree": 0}, "on_each_pair's_order": {"agree": 13, "disagree": 0, "too_close_to_tell": 2}, "mean_difference": -6.83, "mean_absolute_difference_as_percent_of_the_mean_size": 7.5, "mean_absolute_difference_in_changes_between_members_as_percent_of_their_mean_size": 19.8}, "LC-ωPBE-D3(BJ) against ωB97M-V": {"on_each_member's_sign": {"agree": 6, "disagree": 0}, "on_each_pair's_order": {"agree": 14, "disagree": 0, "too_close_to_tell": 1}, "mean_difference": 17.9, "mean_absolute_difference_as_percent_of_the_mean_size": 19.5, "mean_absolute_difference_in_changes_between_members_as_percent_of_their_mean_size": 18.3}, "ωB97M-V in C-PCM against ωB97M-V": {"on_each_member's_sign": {"agree": 6, "disagree": 0}, "on_each_pair's_order": {"agree": 14, "disagree": 0, "too_close_to_tell": 1}, "mean_difference": 8.7, "mean_absolute_difference_as_percent_of_the_mean_size": 9.5, "mean_absolute_difference_in_changes_between_members_as_percent_of_their_mean_size": 15.6}, "CCSD(T) against ωB97M-V": {"on_each_member's_sign": {"agree": 5, "disagree": 0}, "on_each_pair's_order": {"agree": 10, "disagree": 0}, "mean_difference": 11.9, "mean_absolute_difference_as_percent_of_the_mean_size": 12.4, "mean_absolute_difference_in_changes_between_members_as_percent_of_their_mean_size": 3.9}}}]}